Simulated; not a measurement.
{"material": "P2₁/c La₂SiO₅(010) on C2/m Zn₂V₂O₇(021)", "family": "junctions of semiconductors and insulators", "design": {"substrate": "Zn2V2O7", "film": "La2SiO5", "fit": 1}, "method": "One abrupt interface between two stoichiometric slabs in vacuum, at 0 K, with the film strained to the substrate. Indices are on the axes of each space group's standard setting. Each crystal was relaxed beforehand in r²SCAN+rVV10 in VASP. The learned potential PET-MAD ranked its faces and endings, and with D3 chose the arrangement, and but for magnetic metals and some other magnets set the film's thinning and inner displacements and each slab's far face, which DFT holds as they are. r²SCAN+rVV10 in our DFT code (PAW, 480 eV, dipole correction) relaxed up to 6 Å on each side of the interface, and the same atoms of each slab alone, for up to three pairs of endings. The values are those of the pair with the highest work of separation less the cost of its two cuts, which is the potential's less what the bare slabs gain in DFT. Band edges are those of the unstrained bulk crystals in HSE06, plus any spin–orbit shift from r²SCAN in VASP, lined up by the atoms' potentials in each slab's middle, and followed to the interface along any field there.", "check_against_measurements": {"summary": "The valence offsets were compared with published measurements on 103 pairs, whatever face was measured, and the conduction offsets on 40, many of them derived from measured gaps. They were 0.91 and 0.93 eV off (root mean square). Half of the valence offsets were within 0.38 eV, but 19 missed by over 1 eV, and the worst by 3.9 eV. Sorted afterwards, those with a face that is said to be made neutral by a partly filled plane, or with a warning of a field, did no better than predicting no change, and those with a gap of over 6 eV were about 1.2 eV off. The work and the dipole are unchecked. About a fifth of the library was added after this comparison: most of its magnets, ordered alloys and semimetals, every crystal of over 24 atoms, and those with Pr, Nd or a noble gas.", "properties": {"valence offset": {"bar": "missed, with a mean error in a change of 0.92 eV, against a bar of 0.35 and 1.76 for predicting no change", "least_change_taken_as_resolved": "0.95 eV"}, "conduction offset": {"bar": "missed, with a mean error in a change of 0.70 eV, against a bar of 0.35 and 1.42 for predicting no change", "least_change_taken_as_resolved": "0.95 eV"}}}, "warnings": ["Only those faces of La₂SiO₅ that have small cells were tried, so it may have one of lower energy.", "Nothing tests how far the two crystals would react in time, or whether this interface could be grown. Other faces, endings or oxygen contents can give very different values."], "caution": "Some of these results are doubtful; see the notes after them.", "substrate": {"formula": "Zn2V2O7", "space_group": "C2/m", "lattice_lengths_A": [6.448, 8.465, 4.968], "face": "(021)", "cells_in_the_ending": 1, "outer_planes_before_relaxing": "O, O at 1.3 Å, ZnVO at 1.7 Å, O₂ at 2.1 Å", "on_the_relaxed_bare_face": "each element's outermost atom lies at a depth of 0.0 Å for O, 1.5 Å for V and 1.8 Å for Zn", "hse06_gap_eV": 3.45, "r2scan_rvv10_gap_without_spin_orbit_coupling_eV": 2.27, "spin_orbit_coupling_included": true, "bare_ionisation_energy_eV": 8.78, "bare_electron_affinity_eV": 5.33}, "film": {"formula": "La2SiO5", "space_group": "P2_1/c", "lattice_lengths_A": [9.279, 7.502, 7.012], "face": "(010)", "cells_in_the_ending": 1, "outer_planes_before_relaxing": "O, La₂O₂ at 0.8 Å, SiO at 1.3 Å, O at 1.6 Å", "on_the_relaxed_bare_face": "each element's outermost atom lies at a depth of 0.0 Å for O, 0.7 Å for La and 1.1 Å for Si", "note": "The lattice lengths are the unstrained crystal's, and the bare levels the strained film's.", "hse06_gap_eV": 6.24, "r2scan_rvv10_gap_without_spin_orbit_coupling_eV": 5.07, "spin_orbit_coupling_included": true, "bare_ionisation_energy_eV": 7.2, "bare_electron_affinity_eV": 0.96}, "fit": "2 cells of La₂SiO₅(010) on 3 of Zn₂V₂O₇(021), with [001] along [1-12], in 124.1 Å² and 358 atoms; the film is strained by +4.9% and −4.1% in the plane and −0.4% along its normal", "values": {"valence_offset_eV": 0.6, "conduction_offset_eV": 3.39, "work_of_separation_J_per_m2": 1.09, "shortest_distance_across_A": 1.88, "interface_dipole_eV": -0.98, "alignment": "staggered (type II), with the lower conduction edge in Zn₂V₂O₇ and the higher valence edge in La₂SiO₅"}, "standard_errors": {}, "definitions": {"valence_offset_eV": "The film's valence edge less the substrate's.", "conduction_offset_eV": "The film's conduction edge less the substrate's.", "work_of_separation_J_per_m2": "The energy to part the interface into two relaxed slabs, with the film still strained.", "shortest_distance_across_A": "The shortest distance between an atom of the substrate and one of the film.", "interface_dipole_eV": "How far joining raises the film's levels against the substrate's, from where a common vacuum level puts them."}, "search": ["the learned potential PET-MAD, with D3's dispersion, relaxed 32 placings, and has a work of separation of 1.18 J/m² for this one", "Zn₂V₂O₇ ends, before relaxing and in one cell of its face, in O, O at 1.3 Å, ZnVO at 1.7 Å, O₂ at 2.1 Å", "La₂SiO₅ ends, before relaxing and in one cell of its face, in O, La₂O₂ at 0.8 Å, SiO at 1.3 Å, O at 1.6 Å"], "other_endings": [], "bonding": "shortest distance across 1.88 Å (O–Zn, the film's atom first); contacts within 1.17 times their covalent radii and 0.7 Å of both atoms' shortest: O–Zn 3.2 per nm² at 1.88–2.01 Å, La–O 8.1 per nm² at 2.51–3.01 Å, La–V 1.6 per nm² at 3.20–3.59 Å", "structure": {"cell_A": [[-2.021, 6.414, 0.0], [-17.323, -6.414, 0.0], [0.0, 0.0, 51.2]], "symbols": "O O Zn V O O O V Zn O O O O Zn V O O O V Zn O O O O Zn V O O O V Zn O O O O Zn V O O O V Zn O O O O Zn V O O O V Zn O O O O Zn V O O O V Zn O O O O Zn V O O O V Zn O O O O Zn V O O O V Zn O O O O Zn V O O O V Zn O O O O Zn V O O O V Zn O O O O Zn V O O O V Zn O O O O Zn V O O O V Zn O O O O Zn V O O O V Zn O O O O Zn V O O O V Zn O O O O Zn V O O O V Zn O O O O Zn V O O O V Zn O O O O Zn V O O O V Zn O O O O Zn V O O O V Zn O O O La O O La Si O O O O Si La O O La O O La O O La Si O O O O Si La O O La O O La O O La Si O O O O Si La O O La O O La O O La Si O O O O Si La O O La O O La O O La Si O O O O Si La O O La O O La O O La Si O O O O Si La O O La O O La O O La Si O O O O Si La O O La O O La O O La Si O O O O Si La O O La O O La O O La Si O O O O Si La O O La O O La O O La Si O O O O Si La O O La O", "substrate_atoms": 198, "positions_from_the_learned_potential_A": [[-7.85, -0.7, 6.63], [-9.98, -1.68, 8.03], [-11.75, 2.75, 8.44], [-8.02, -1.18, 8.12], [-11.22, 0.93, 8.08], [-12.67, -1.26, 8.67], [-9.94, 3.38, 8.39], [-11.14, -0.58, 8.78], [-8.7, 2.13, 8.99], [-8.47, 0.21, 9.14], [-11.27, -3.77, 9.6], [-10.83, -0.48, 10.48], [-8.93, 2.12, 11.05], [-8.94, 0.01, 11.16], [-11.15, -3.89, 11.34], [-7.63, -1.49, 11.54], [-9.43, -3.47, 11.52], [-6.75, 0.97, 11.91], [-9.82, 3.3, 11.99], [-12.02, -0.64, 12.06], [-11.83, -2.67, 12.38], [-10.06, 0.04, 12.84], [-9.67, 3.06, 13.66], [-12.23, -0.66, 14.13], [-7.65, 3.71, 14.44], [-9.93, -0.21, 14.52], [-12.9, 2.15, 14.69], [-8.25, 0.15, 14.84], [-10.06, -1.84, 14.99], [-13.02, 0.52, 15.16], [-10.87, 3.01, 15.24], [-10.72, 0.96, 15.55], [-8.85, 3.66, 16.02], [-12.9, 0.26, 16.84], [-11.03, 2.96, 17.31], [-10.87, 0.92, 17.62], [-8.73, 3.41, 17.7], [-9.67, -0.65, 17.87], [-11.48, -2.64, 18.02], [-8.85, 1.78, 18.17], [-9.8, -2.27, 18.34], [-7.65, 0.22, 18.42], [-7.5, -1.83, 18.73], [-12.08, 0.87, 19.2], [-9.67, -2.53, 20.02], [-8.12, 0.22, 20.5], [-7.82, -1.84, 20.79], [-12.12, 0.56, 20.86], [-8.66, 2.96, 21.14], [-10.51, 1.08, 21.43], [-12.03, -1.08, 21.23], [-8.81, 1.32, 21.64], [-10.78, -2.57, 21.71], [-12.98, 1.8, 21.92], [-9.02, -1.85, 22.4], [-8.54, 1.08, 23.35], [-11.17, -2.77, 23.76], [-13.08, 1.66, 24.12], [-8.61, -2.0, 24.06], [-11.75, 0.17, 24.12], [-7.0, -1.5, 24.18], [-10.73, 2.82, 24.62], [-11.98, -1.49, 24.59], [-10.01, 0.91, 24.8], [-9.61, -1.08, 25.14], [-12.22, -1.79, 26.18], [-3.42, 5.71, 6.63], [-5.55, 4.73, 8.03], [-5.3, 2.75, 8.44], [-3.59, 5.23, 8.12], [-4.77, 0.93, 8.08], [-6.23, -1.26, 8.67], [-3.49, 3.38, 8.39], [-4.7, -0.58, 8.78], [-2.25, 2.13, 8.99], [-2.02, 0.21, 9.14], [-6.85, 2.64, 9.6], [-4.38, -0.48, 10.48], [-2.48, 2.12, 11.05], [-2.49, 0.01, 11.16], [-6.72, 2.53, 11.34], [-3.2, 4.93, 11.54], [-5.0, 2.94, 11.52], [-17.63, -5.44, 11.91], [-3.37, 3.3, 11.99], [-5.58, -0.64, 12.06], [-7.4, 3.75, 12.38], [-3.61, 0.04, 12.84], [-3.22, 3.06, 13.66], [-5.78, -0.66, 14.13], [-1.2, 3.71, 14.44], [-3.48, -0.21, 14.52], [-6.45, 2.15, 14.69], [-1.8, 0.15, 14.84], [-5.63, 4.57, 14.99], [-6.57, 0.52, 15.16], [-4.43, 3.01, 15.24], [-4.28, 0.96, 15.55], [-2.4, 3.66, 16.02], [-6.45, 0.26, 16.84], [-4.58, 2.96, 17.31], [-4.43, 0.92, 17.62], [-2.28, 3.41, 17.7], [-3.22, -0.65, 17.87], [-7.05, 3.77, 18.02], [-2.4, 1.78, 18.17], [-5.37, 4.14, 18.34], [-1.2, 0.22, 18.42], [-3.07, 4.58, 18.73], [-5.63, 0.87, 19.2], [-5.25, 3.89, 20.02], [-1.54, 0.13, 20.51], [-3.15, 4.55, 20.74], [-5.56, 0.63, 20.87], [-2.06, 2.86, 21.02], [-3.91, 0.94, 21.38], [-5.88, -0.99, 21.19], [-2.22, 1.28, 21.58], [-6.8, 3.73, 21.23], [-6.44, 1.8, 21.82], [-5.79, 4.59, 22.65], [-1.96, 1.12, 23.33], [-7.13, 3.24, 24.74], [-6.52, 1.63, 23.83], [-4.59, 4.35, 23.76], [-5.22, 0.23, 24.1], [-3.11, 4.85, 22.8], [-4.5, 2.71, 23.97], [-5.23, -1.39, 24.83], [-3.47, 1.03, 24.59], [-3.25, -1.17, 25.09], [-5.55, -1.21, 26.41], [-14.29, -0.7, 6.63], [-16.43, -1.68, 8.03], [-16.17, -3.66, 8.44], [-14.47, -1.18, 8.12], [-15.64, -5.48, 8.08], [-1.8, 5.16, 8.67], [-14.36, -3.03, 8.39], [-17.59, -0.58, 8.78], [-13.13, -4.28, 8.99], [-14.91, 0.21, 9.14], [-17.72, -3.77, 9.6], [-17.28, -0.48, 10.48], [-13.35, -4.3, 11.05], [-15.38, 0.01, 11.16], [-17.6, -3.89, 11.34], [-14.08, -1.49, 11.54], [-15.88, -3.47, 11.52], [-13.2, 0.97, 11.91], [-14.24, -3.11, 11.99], [-18.47, -0.64, 12.06], [-18.28, -2.67, 12.38], [-16.5, 0.04, 12.84], [-14.1, -3.36, 13.66], [-18.68, -0.66, 14.13], [-12.08, -2.7, 14.44], [-16.38, -0.21, 14.52], [-17.32, -4.27, 14.69], [-14.7, 0.15, 14.84], [-16.5, -1.84, 14.99], [-17.45, -5.9, 15.16], [-15.3, -3.41, 15.24], [-15.15, -5.45, 15.55], [-13.28, -2.75, 16.02], [-17.32, -6.15, 16.84], [-15.45, -3.45, 17.31], [-15.3, -5.49, 17.62], [-13.15, -3.0, 17.7], [-16.12, -0.65, 17.87], [-17.92, -2.64, 18.02], [-13.28, -4.63, 18.17], [-16.25, -2.27, 18.34], [-14.1, 0.22, 18.42], [-13.95, -1.83, 18.73], [-16.5, -5.54, 19.2], [-16.12, -2.53, 20.02], [-14.21, 0.17, 20.56], [-14.28, -1.85, 20.78], [-16.23, -5.84, 20.84], [-13.21, -3.44, 21.28], [-16.61, 0.8, 21.24], [-18.5, -1.07, 21.2], [-14.97, 1.38, 21.7], [-17.4, -2.7, 21.49], [-17.11, -4.7, 21.84], [-15.7, -1.83, 22.35], [-15.02, 1.11, 23.41], [-17.9, -2.77, 23.62], [-17.37, -4.75, 23.85], [-15.23, -2.22, 23.92], [-18.32, 0.02, 24.21], [-13.57, -1.84, 23.87], [-15.5, -3.89, 24.43], [-1.71, 4.87, 23.94], [-16.42, 0.67, 24.76], [-15.86, -1.25, 25.14], [-2.57, 4.41, 25.26], [-1.59, 0.44, 44.57], [-3.06, -1.02, 43.4], [-16.25, -5.4, 43.89], [-7.21, 4.35, 43.69], [-6.73, -0.44, 43.94], [-0.48, 0.77, 43.48], [-4.68, 0.66, 43.98], [-4.27, 3.15, 43.09], [-2.66, 5.91, 42.43], [-0.75, 2.04, 42.45], [-4.62, 1.63, 42.67], [-15.73, -3.56, 42.17], [-17.24, -1.61, 42.09], [-6.12, 1.29, 42.01], [-2.27, 3.7, 41.75], [-3.41, 1.13, 41.68], [-4.55, 4.74, 40.93], [-1.26, 0.55, 40.28], [-7.19, 4.4, 40.21], [-16.25, -4.89, 40.13], [-16.77, -0.32, 40.17], [-5.65, 4.68, 39.76], [-1.83, 5.23, 39.7], [-1.88, 2.73, 39.45], [-3.4, -0.39, 38.88], [-5.36, 3.52, 38.63], [-1.59, 4.09, 38.55], [-7.74, 2.71, 38.25], [-6.25, 0.85, 38.23], [-17.35, -2.01, 38.14], [-3.87, 1.79, 38.03], [-2.6, 4.0, 37.3], [-1.58, 0.79, 37.29], [-4.88, 5.0, 36.56], [-16.34, -5.21, 36.45], [-7.25, 4.05, 36.36], [-6.73, -0.5, 36.35], [-0.57, 0.89, 36.04], [-4.36, 0.31, 35.96], [-4.41, 2.82, 35.72], [-2.83, 5.95, 35.14], [-0.86, 2.04, 34.9], [-4.64, 1.47, 34.82], [-15.81, -3.56, 34.51], [-17.31, -1.7, 34.49], [-6.2, 1.15, 34.4], [-2.36, 3.77, 34.3], [-3.62, 1.56, 33.58], [-4.64, 4.78, 33.55], [-1.35, 0.56, 32.83], [-7.21, 4.36, 32.72], [-16.3, -4.91, 32.63], [-16.83, -0.35, 32.61], [-5.65, 4.68, 32.31], [-1.87, 5.25, 32.22], [-1.83, 2.74, 31.98], [-3.31, -0.37, 31.42], [-5.38, 3.54, 31.18], [-1.6, 4.09, 31.09], [-7.82, 2.68, 30.69], [-6.3, 0.84, 30.78], [-17.37, -2.04, 30.67], [-3.97, 1.81, 30.59], [-2.72, 4.05, 29.96], [-1.77, 1.38, 29.13], [-4.98, 5.08, 29.08], [-16.4, -5.26, 28.81], [-7.24, 4.05, 28.95], [-6.84, -0.54, 28.72], [-0.58, 0.82, 28.15], [-4.49, 0.38, 28.63], [-4.53, 2.9, 28.34], [-2.95, 5.69, 27.85], [-17.83, -4.69, 26.76], [-4.74, 1.52, 27.47], [-15.82, -3.46, 26.93], [-17.45, -1.99, 27.44], [-6.28, 1.32, 27.06], [-2.17, 3.43, 27.5], [-3.55, 1.57, 26.41], [-11.26, 0.44, 44.57], [-12.73, -1.02, 43.4], [-8.6, 1.02, 43.89], [-14.86, -2.06, 43.69], [-16.4, -0.44, 43.94], [-10.15, 0.77, 43.48], [-14.35, 0.66, 43.98], [-11.92, -3.27, 43.09], [-10.31, -0.51, 42.43], [-10.43, 2.04, 42.45], [-14.29, 1.63, 42.67], [-8.08, 2.86, 42.17], [-7.56, -1.61, 42.09], [-15.79, 1.29, 42.01], [-9.92, -2.71, 41.75], [-13.08, 1.13, 41.68], [-12.2, -1.68, 40.93], [-10.93, 0.55, 40.28], [-14.84, -2.01, 40.21], [-8.6, 1.52, 40.13], [-7.1, -0.32, 40.17], [-13.3, -1.73, 39.76], [-9.48, -1.18, 39.7], [-11.55, 2.73, 39.45], [-13.07, -0.39, 38.88], [-13.01, -2.89, 38.63], [-9.24, -2.32, 38.55], [-15.39, -3.71, 38.25], [-15.92, 0.85, 38.23], [-7.68, -2.01, 38.14], [-13.54, 1.79, 38.03], [-10.25, -2.41, 37.3], [-11.25, 0.79, 37.29], [-12.53, -1.42, 36.56], [-8.69, 1.2, 36.45], [-14.91, -2.36, 36.36], [-16.4, -0.5, 36.35], [-10.25, 0.89, 36.04], [-14.03, 0.31, 35.96], [-12.06, -3.6, 35.72], [-10.48, -0.46, 35.14], [-10.53, 2.04, 34.9], [-14.31, 1.47, 34.82], [-8.16, 2.85, 34.51], [-7.64, -1.7, 34.49], [-15.87, 1.15, 34.4], [-10.01, -2.65, 34.3], [-13.3, 1.56, 33.58], [-12.29, -1.64, 33.55], [-11.02, 0.56, 32.83], [-14.86, -2.06, 32.72], [-8.65, 1.51, 32.63], [-7.15, -0.35, 32.61], [-13.3, -1.74, 32.31], [-9.52, -1.17, 32.22], [-11.5, 2.74, 31.98], [-13.0, -0.38, 31.39], [-13.05, -2.91, 31.17], [-9.27, -2.33, 31.08], [-15.43, -3.71, 30.68], [-15.98, 0.83, 30.73], [-7.72, -2.04, 30.68], [-13.59, 1.8, 30.45], [-10.43, -2.44, 29.98], [-11.54, 1.3, 29.01], [-12.59, -1.39, 28.95], [-8.79, 1.15, 28.95], [-14.93, -2.38, 28.85], [-16.51, -0.47, 28.74], [-10.22, 0.75, 28.22], [-14.2, 0.25, 28.27], [-12.23, -3.65, 28.23], [-10.44, -0.82, 27.99], [-10.08, 1.47, 26.74], [-14.42, 1.48, 27.21], [-8.06, 2.84, 27.0], [-7.82, -2.24, 27.61], [-13.94, -5.13, 26.65], [-9.83, -2.95, 27.12], [-13.33, 1.64, 26.05]], "relaxed_positions_A": [[-7.85, -0.7, 6.63], [-9.98, -1.68, 8.03], [-11.75, 2.75, 8.44], [-8.02, -1.18, 8.12], [-11.22, 0.93, 8.08], [-12.67, -1.26, 8.67], [-9.94, 3.38, 8.39], [-11.14, -0.58, 8.78], [-8.7, 2.13, 8.99], [-8.47, 0.21, 9.14], [-11.27, -3.77, 9.6], [-10.83, -0.48, 10.48], [-8.93, 2.12, 11.05], [-8.94, 0.01, 11.16], [-11.15, -3.89, 11.34], [-7.63, -1.49, 11.54], [-9.43, -3.47, 11.52], [-6.75, 0.97, 11.91], [-9.82, 3.3, 11.99], [-12.02, -0.64, 12.06], [-11.83, -2.67, 12.38], [-10.06, 0.04, 12.84], [-9.67, 3.06, 13.66], [-12.23, -0.66, 14.13], [-7.65, 3.71, 14.44], [-9.93, -0.21, 14.52], [-12.9, 2.15, 14.69], [-8.25, 0.15, 14.84], [-10.06, -1.84, 14.99], [-13.02, 0.52, 15.16], [-10.87, 3.01, 15.24], [-10.72, 0.96, 15.55], [-8.85, 3.66, 16.02], [-12.9, 0.26, 16.84], [-11.03, 2.96, 17.31], [-10.87, 0.92, 17.62], [-8.73, 3.41, 17.7], [-9.67, -0.65, 17.87], [-11.48, -2.64, 18.02], [-8.85, 1.78, 18.17], [-9.8, -2.27, 18.34], [-7.65, 0.22, 18.42], [-7.5, -1.83, 18.73], [-12.08, 0.87, 19.2], [-9.67, -2.53, 20.02], [-8.14, 0.22, 20.49], [-7.8, -1.82, 20.81], [-12.1, 0.57, 20.87], [-8.64, 2.97, 21.12], [-10.51, 1.1, 21.42], [-12.04, -1.08, 21.24], [-8.79, 1.33, 21.63], [-10.78, -2.56, 21.72], [-13.0, 1.8, 21.84], [-8.99, -1.85, 22.38], [-8.55, 1.08, 23.32], [-11.15, -2.81, 23.73], [-13.13, 1.67, 24.18], [-8.66, -1.97, 24.07], [-11.81, 0.23, 24.08], [-7.1, -1.37, 24.27], [-10.69, 2.86, 24.6], [-11.85, -1.45, 24.6], [-10.06, 0.96, 24.8], [-9.79, -1.06, 25.06], [-12.22, -1.75, 26.16], [-3.42, 5.71, 6.63], [-5.55, 4.73, 8.03], [-5.3, 2.75, 8.44], [-3.59, 5.23, 8.12], [-4.77, 0.93, 8.08], [-6.23, -1.26, 8.67], [-3.49, 3.38, 8.39], [-4.7, -0.58, 8.78], [-2.25, 2.13, 8.99], [-2.02, 0.21, 9.14], [-6.85, 2.64, 9.6], [-4.38, -0.48, 10.48], [-2.48, 2.12, 11.05], [-2.49, 0.01, 11.16], [-6.72, 2.53, 11.34], [-3.2, 4.93, 11.54], [-5.0, 2.94, 11.52], [-17.63, -5.44, 11.91], [-3.37, 3.3, 11.99], [-5.58, -0.64, 12.06], [-7.4, 3.75, 12.38], [-3.61, 0.04, 12.84], [-3.22, 3.06, 13.66], [-5.78, -0.66, 14.13], [-1.2, 3.71, 14.44], [-3.48, -0.21, 14.52], [-6.45, 2.15, 14.69], [-1.8, 0.15, 14.84], [-5.63, 4.57, 14.99], [-6.57, 0.52, 15.16], [-4.43, 3.01, 15.24], [-4.28, 0.96, 15.55], [-2.4, 3.66, 16.02], [-6.45, 0.26, 16.84], [-4.58, 2.96, 17.31], [-4.43, 0.92, 17.62], [-2.28, 3.41, 17.7], [-3.22, -0.65, 17.87], [-7.05, 3.77, 18.02], [-2.4, 1.78, 18.17], [-5.37, 4.14, 18.34], [-1.2, 0.22, 18.42], [-3.07, 4.58, 18.73], [-5.63, 0.87, 19.2], [-5.25, 3.89, 20.02], [-1.51, 0.12, 20.5], [-3.09, 4.55, 20.76], [-5.52, 0.64, 20.88], [-2.02, 2.86, 21.01], [-3.88, 0.96, 21.36], [-5.87, -0.97, 21.19], [-2.17, 1.28, 21.59], [-6.79, 3.74, 21.25], [-6.45, 1.79, 21.81], [-5.71, 4.61, 22.6], [-1.95, 1.12, 23.32], [-7.19, 3.3, 24.65], [-6.48, 1.67, 23.86], [-4.56, 4.35, 23.76], [-5.21, 0.23, 23.99], [-3.08, 4.84, 22.78], [-4.54, 2.7, 23.98], [-5.27, -1.36, 24.8], [-3.46, 1.01, 24.59], [-3.27, -1.15, 25.05], [-5.52, -1.17, 26.39], [-14.29, -0.7, 6.63], [-16.43, -1.68, 8.03], [-16.17, -3.66, 8.44], [-14.47, -1.18, 8.12], [-15.64, -5.48, 8.08], [-1.8, 5.16, 8.67], [-14.36, -3.03, 8.39], [-17.59, -0.58, 8.78], [-13.13, -4.28, 8.99], [-14.91, 0.21, 9.14], [-17.72, -3.77, 9.6], [-17.28, -0.48, 10.48], [-13.35, -4.3, 11.05], [-15.38, 0.01, 11.16], [-17.6, -3.89, 11.34], [-14.08, -1.49, 11.54], [-15.88, -3.47, 11.52], [-13.2, 0.97, 11.91], [-14.24, -3.11, 11.99], [-18.47, -0.64, 12.06], [-18.28, -2.67, 12.38], [-16.5, 0.04, 12.84], [-14.1, -3.36, 13.66], [-18.68, -0.66, 14.13], [-12.08, -2.7, 14.44], [-16.38, -0.21, 14.52], [-17.32, -4.27, 14.69], [-14.7, 0.15, 14.84], [-16.5, -1.84, 14.99], [-17.45, -5.9, 15.16], [-15.3, -3.41, 15.24], [-15.15, -5.45, 15.55], [-13.28, -2.75, 16.02], [-17.32, -6.15, 16.84], [-15.45, -3.45, 17.31], [-15.3, -5.49, 17.62], [-13.15, -3.0, 17.7], [-16.12, -0.65, 17.87], [-17.92, -2.64, 18.02], [-13.28, -4.63, 18.17], [-16.25, -2.27, 18.34], [-14.1, 0.22, 18.42], [-13.95, -1.83, 18.73], [-16.5, -5.54, 19.2], [-16.12, -2.53, 20.02], [-14.23, 0.17, 20.53], [-14.26, -1.83, 20.82], [-16.23, -5.83, 20.86], [-13.21, -3.44, 21.24], [-16.62, 0.82, 21.21], [-18.46, -1.07, 21.21], [-14.95, 1.4, 21.68], [-17.35, -2.7, 21.56], [-17.12, -4.72, 21.88], [-15.66, -1.82, 22.34], [-15.01, 1.11, 23.38], [-17.9, -2.77, 23.65], [-17.36, -4.73, 23.97], [-15.13, -2.2, 23.9], [-18.3, 0.02, 24.22], [-13.48, -1.83, 23.83], [-15.43, -3.87, 24.42], [-1.71, 4.87, 23.95], [-16.4, 0.67, 24.78], [-15.78, -1.23, 25.12], [-2.63, 4.43, 25.22], [-1.62, 0.47, 44.56], [-3.09, -0.99, 43.39], [-16.28, -5.37, 43.88], [-7.24, 4.38, 43.69], [-6.76, -0.41, 43.93], [-0.51, 0.8, 43.47], [-4.71, 0.69, 43.98], [-4.3, 3.18, 43.08], [-2.69, 5.94, 42.42], [-0.79, 2.07, 42.44], [-4.65, 1.66, 42.66], [-15.77, -3.53, 42.16], [-17.27, -1.58, 42.08], [-6.15, 1.32, 42.0], [-2.3, 3.73, 41.75], [-3.44, 1.16, 41.67], [-4.58, 4.77, 40.92], [-1.29, 0.58, 40.27], [-7.22, 4.43, 40.21], [-16.28, -4.86, 40.13], [-16.8, -0.29, 40.16], [-5.68, 4.71, 39.75], [-1.86, 5.27, 39.69], [-1.91, 2.76, 39.44], [-3.43, -0.36, 38.87], [-5.4, 3.55, 38.63], [-1.62, 4.12, 38.54], [-7.77, 2.74, 38.24], [-6.28, 0.88, 38.22], [-17.38, -1.98, 38.13], [-3.9, 1.82, 38.02], [-2.63, 4.03, 37.3], [-1.61, 0.82, 37.28], [-4.91, 5.03, 36.55], [-16.37, -5.18, 36.45], [-7.29, 4.08, 36.36], [-6.76, -0.47, 36.34], [-0.61, 0.92, 36.03], [-4.39, 0.34, 35.95], [-4.44, 2.85, 35.71], [-2.86, 5.98, 35.13], [-0.89, 2.07, 34.89], [-4.67, 1.5, 34.81], [-15.84, -3.53, 34.51], [-17.34, -1.67, 34.48], [-6.23, 1.18, 34.39], [-2.39, 3.8, 34.29], [-3.66, 1.59, 33.57], [-4.67, 4.81, 33.54], [-1.38, 0.59, 32.82], [-7.24, 4.39, 32.71], [-16.33, -4.88, 32.62], [-16.86, -0.32, 32.6], [-5.68, 4.71, 32.3], [-1.9, 5.28, 32.22], [-1.86, 2.77, 31.97], [-3.34, -0.34, 31.4], [-5.43, 3.57, 31.15], [-1.63, 4.12, 31.09], [-7.84, 2.72, 30.71], [-6.33, 0.88, 30.75], [-17.4, -2.01, 30.64], [-4.0, 1.85, 30.59], [-2.74, 4.09, 29.93], [-1.78, 1.44, 29.03], [-5.0, 5.12, 29.07], [-16.42, -5.22, 28.73], [-7.27, 4.08, 28.91], [-6.83, -0.49, 28.72], [-0.6, 0.85, 28.05], [-4.51, 0.42, 28.6], [-4.55, 2.95, 28.28], [-2.98, 5.72, 27.78], [-17.83, -4.68, 26.64], [-4.74, 1.56, 27.44], [-15.82, -3.42, 26.92], [-17.46, -1.96, 27.39], [-6.27, 1.36, 26.95], [-2.18, 3.47, 27.49], [-3.54, 1.6, 26.37], [-11.29, 0.47, 44.56], [-12.76, -0.99, 43.39], [-8.63, 1.05, 43.88], [-14.9, -2.03, 43.69], [-16.43, -0.41, 43.93], [-10.18, 0.8, 43.47], [-14.39, 0.69, 43.98], [-11.96, -3.24, 43.08], [-10.34, -0.48, 42.42], [-10.46, 2.07, 42.44], [-14.32, 1.66, 42.66], [-8.11, 2.89, 42.16], [-7.6, -1.58, 42.08], [-15.82, 1.32, 42.0], [-9.95, -2.68, 41.75], [-13.11, 1.16, 41.67], [-12.23, -1.65, 40.92], [-10.96, 0.58, 40.27], [-14.87, -1.98, 40.21], [-8.63, 1.55, 40.13], [-7.13, -0.29, 40.16], [-13.33, -1.7, 39.75], [-9.51, -1.15, 39.69], [-11.59, 2.76, 39.44], [-13.11, -0.36, 38.87], [-13.05, -2.86, 38.63], [-9.27, -2.29, 38.54], [-15.42, -3.67, 38.24], [-15.95, 0.88, 38.22], [-7.71, -1.98, 38.13], [-13.57, 1.82, 38.02], [-10.28, -2.38, 37.3], [-11.29, 0.82, 37.28], [-12.56, -1.39, 36.55], [-8.72, 1.23, 36.45], [-14.94, -2.33, 36.36], [-16.43, -0.47, 36.34], [-10.28, 0.92, 36.03], [-14.06, 0.34, 35.95], [-12.09, -3.57, 35.71], [-10.51, -0.43, 35.13], [-10.57, 2.07, 34.89], [-14.34, 1.5, 34.81], [-8.19, 2.88, 34.51], [-7.67, -1.67, 34.48], [-15.9, 1.18, 34.39], [-10.04, -2.61, 34.29], [-13.33, 1.59, 33.57], [-12.32, -1.61, 33.54], [-11.05, 0.59, 32.82], [-14.89, -2.03, 32.71], [-8.68, 1.54, 32.62], [-7.18, -0.32, 32.6], [-13.33, -1.71, 32.3], [-9.55, -1.14, 32.22], [-11.53, 2.77, 31.97], [-13.02, -0.35, 31.36], [-13.1, -2.86, 31.15], [-9.3, -2.3, 31.07], [-15.47, -3.68, 30.69], [-16.01, 0.88, 30.71], [-7.75, -2.01, 30.64], [-13.65, 1.84, 30.51], [-10.44, -2.42, 29.94], [-11.54, 1.38, 28.97], [-12.64, -1.36, 28.98], [-8.8, 1.18, 28.92], [-14.96, -2.34, 28.82], [-16.53, -0.44, 28.75], [-10.24, 0.78, 28.2], [-14.22, 0.29, 28.3], [-12.28, -3.61, 28.24], [-10.49, -0.78, 27.98], [-10.08, 1.51, 26.72], [-14.45, 1.51, 27.24], [-8.07, 2.87, 27.0], [-7.82, -2.17, 27.53], [-13.95, -5.12, 26.65], [-9.84, -2.96, 27.3], [-13.33, 1.68, 26.1]], "largest_force_eV_per_A": 0.031}, "notes_on_the_results": {"warnings": ["The joined cell has rearranged, moving an atom of O in Zn₂V₂O₇ by 2.2 Å, and another search could end elsewhere."]}, "run_times": ["structure search with the learned potential PET-MAD and D3 (358 atoms): 2,686 s on 16 vCPUs (AMD EPYC).", "r²SCAN+rVV10 potentials and edges of a bulk crystal in our DFT code, 2 runs (11 to 32 atoms): 6 to 19 s each on 16 vCPUs (AMD EPYC, Intel Xeon).", "HSE06 band edges of a bulk crystal in our DFT code (11 atoms): 8 s on 16 vCPUs (AMD EPYC).", "HSE06 band edges of a bulk crystal in our DFT code (32 atoms): 12 s on 60 vCPUs (AMD EPYC).", "r²SCAN+rVV10 relaxation of a slab in our DFT code (358 atoms): 1,780 s on 60 vCPUs (Intel Xeon).", "r²SCAN+rVV10 single point of a slab in our DFT code (358 atoms): 333 s on 60 vCPUs (AMD EPYC).", "r²SCAN+rVV10 relaxation of a slab in our DFT code, 2 runs (160 to 198 atoms): 215 to 284 s each on 16 vCPUs (AMD EPYC).", "r²SCAN+rVV10 single point of a slab in our DFT code, 2 runs (160 to 198 atoms): 199 to 261 s each on 16 vCPUs (AMD EPYC, Intel Xeon)."]}